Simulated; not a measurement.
{"reaction": "WO2Cl2 + SiF2 → WO2(SiClF2)Cl", "what": "Insertion in the gas: SiF2 inserts into the W–Cl bond.", "about": "One reaction of two uncharged molecules in the gas. The first is a precursor for atomic layer or chemical vapour deposition, a fragment of one or the product of its earlier exchanges, and the other a co-reactant, etchant, by-product or radical that it may meet. Such reactions run where doses overlap, and are only analogues of those on a surface. The reaction was listed by rule, so the same pair may react faster in another way, and its molecules may never have been made. Each is taken as a monomer, though some, such as BH3 and many of Al's, dimerise. Formulas show which atoms are joined, and no multiple bonds.", "method": {"program": "PySCF 2.15.1, in Gaussian basis sets with density fitting. Elements beyond Kr have scalar-relativistic core potentials, and lighter ones no relativity.", "search": "The learned potential OrbMol-v2 searched each molecule's shapes, conformers and spins. It sought the path from random guesses with the bonds half made, and by drawing the free molecules together, and followed each saddle down on both sides. Isomers of one complex are taken to interconvert freely.", "structures": "The lowest few forms of each molecule and the lowest path's saddles were relaxed in ωB97X-D3(BJ), in def2-TZVP with def2-SVP on C and H. So were that path's intermediates, and the reactants' complex and the deepest one where the potential binds them by over 34 kJ/mol, in one whole spin. That functional also gave the harmonic vibrations (by finite differences), the dipoles, the Mayer bond orders and the Hirshfeld charges, whose free atoms are spherical, spin-restricted Hartree–Fock ones.", "energies": "Single points on those structures in def2-TZVPD, with no counterpoise correction. ωB97M-V is the main method, and each molecule has the spin that is lowest in it. Open shells are unrestricted, and so is a singlet saddle, pair's complex or molecule with a partly filled d shell, where ωB97X-D3(BJ) finds that lower. Those states were tested for stability only in that functional, from which the others start. The d⁰ molecules of Cr, Ru and Os were tested too, unless a doubt says otherwise, but are taken as open shells only where all four functionals prefer that by 8 kJ/mol or more, since exact exchange favours it. Other singlet molecules are restricted and untested. r²SCAN has no exact exchange, and usually puts barriers too low. Spin–orbit coupling is left out, but for the levels of free O, OH and halogen atoms, which are from separate first-order PBE0 runs in our DFT code.", "CCSD(T)": "On restricted Hartree–Fock orbitals with a frozen core, in def2-TZVPP, plus MP2's change on going to def2-QZVPP. It isn't extrapolated to a complete basis. Transition metals' outer s and p shells, and the d shells of Ga to Br and In to I, are correlated in these valence bases with no counterpoise correction, which overbinds their saddles and complexes (by up to 26 kJ/mol, or 39%, in a few tests in MP2).", "thermal_terms": "Ideal gases at 1 bar, of rigid rotors with unscaled harmonic vibrations, each in one conformer. The entropy of modes under about 100 cm⁻¹ is damped by Grimme's formula. All the methods share these terms.", "rates": "Transition-state theory from the free reactants over each saddle, with Eckart's tunnelling. That is in series with their meeting, as hard spheres 5 Å across, and with the products' parting, by detailed balance with such a meeting (or for a single product, with its falling apart at kT/h). They're forward rates, in the limit of high pressure, with any complex in a steady state. An error of 10 kJ/mol changes one eightfold at 300 °C. The shared entropies' error can be tenfold too, and isn't in the spread."}, "known_errors": ["Against measurements on small molecules, ωB97M-V missed three of our five marks. Its reaction enthalpies are off by 7 kJ/mol on average (8%) in 27 cases with no transition metal, which passed, and by 20 (24%) in 14 with one, which missed. Its 16 rates of abstraction are off threefold on average, which passed. Its 12 other rates are off twentyfold, and their changes between like cases by 106%, which missed. The worst are its only two of transition metals: Ti(NMe2)4 with NH3 is ten million times too slow, for no known reason, and Fe(CO)4 with H2, which changes spin, 20,000 times too fast. Its 20 activation energies are off by 7 kJ/mol (42%), which missed. In that order CCSD(T), which lacks that Ti case, is off by 6%, 16%, elevenfold, eightfold and 21%. Four more cases have no calculated rate. Nearly all the rates are of silanes and germanes, and none is of Mo, W, Ru, Rh or Ir, nor of an exchange between centres, a silylation, an addition to an oxo or a transfer of O.", "In 47 random cases with a rate, most of them small, a separate search from other random starts gave one over ten times higher in 1 (2%), by 300,000 times, and over ten times lower in 2.", "DFT refines only the potential's lowest saddle for a stage, unless that fails. "], "molecules": {"WO2Cl2": {"spin": "singlet", "reacting_bonds": ["W–Cl 2.25 Å, order 1.09"], "charges_e": ["W +0.78"], "dipole_D": 1.84, "symmetry_number": 2}, "SiF2": {"spin": "singlet", "dipole_D": 1.09, "symmetry_number": 2}, "WO2(SiClF2)Cl": {"spin": "singlet", "reacting_bonds": ["W–Si 2.55 Å, order 0.90", "Si–Cl 2.03 Å, order 1.22"], "charges_e": ["W +0.69", "Si +0.40"], "dipole_D": 2.12, "symmetry_number": 1}}, "the_parted_bond_in_the_product": "W–Cl 3.71 Å, order 0.05", "reaction_enthalpy_at_298_K_kJ_mol": {"ωB97M-V": -92.6, "PW6B95-D3(BJ)": -98.6, "PBE0-D3(BJ)": -112.1, "r²SCAN-D4": -112.1, "CCSD(T)": -102.2, "range": "19.5 kJ/mol, 19% of their mean size", "signs": "agree"}, "of_which_zero_point_kJ_mol": 6.7, "reaction_entropy_at_298_K_J_mol_K": -153.8, "ωB97M-V_reaction_free_energy_at_1_bar_kJ_mol": {"100 °C": -34.2, "200 °C": -17.6, "300 °C": -1.1, "400 °C": 15.5}, "paths": [{"whole_spin": "singlet", "tries": 192, "path": "The lowest found. A lower one may exist.", "stages": [{"saddle_between": "the reactants' complex and the product, by descents in DFT", "imaginary_mode_cm-1": "21i", "enthalpy_over_the_free_reactants_at_298_K_kJ_mol": {"ωB97M-V": 4.7, "PW6B95-D3(BJ)": -2.9, "PBE0-D3(BJ)": -8.6, "r²SCAN-D4": -6.0, "CCSD(T)": 0.1, "range": "13.3 kJ/mol, of values near zero", "signs": "differ"}, "of_which_zero_point_kJ_mol": 3.6, "entropy_at_298_K_J_mol_K": -160.9, "parting": ["W–Cl 2.30 Å, order 0.98"], "forming": ["W–Si 2.87 Å, order 0.46", "Si–Cl 3.18 Å, order 0.07"], "charge_on_the_first_reactants_atoms_e": -0.14, "structure_Å": "W 0.00 0.00 0.00; Cl 0.47 2.16 0.60; Cl 0.15 -0.89 -2.11; O 1.29 -0.80 0.74; O -1.39 -0.55 0.78; F -3.01 0.84 -2.50; Si -1.89 1.48 -1.57; F -2.06 3.04 -1.83"}], "lowest_complexes_found": [{"what": "the reactants' complex", "enthalpy_over_the_free_reactants_at_298_K_kJ_mol": {"ωB97M-V": -41.4, "PW6B95-D3(BJ)": -47.8, "PBE0-D3(BJ)": -44.1, "r²SCAN-D4": -52.4, "range": "11.0 kJ/mol, 24% of their mean size", "signs": "agree"}, "entropy_at_298_K_J_mol_K": -166.3, "parting": ["W–Cl 2.24 Å, order 1.18"], "forming": ["W–Si 3.06 Å, order 0.12", "Si–Cl 4.03 Å, order 0.00"], "other_bonds_between_the_two": ["W–F 2.33 Å, order 0.21", "O–Si 1.98 Å, order 0.53"], "charge_on_the_first_reactants_atoms_e": 0.12}]}], "rates": {"°C": [100, 200, 300, 400], "log10_rate_constant_cm3_per_molecule_and_s": {"ωB97M-V": [-15.6, -15.3, -15.2, -15.0], "PW6B95-D3(BJ)": [-14.5, -14.5, -14.5, -14.4], "PBE0-D3(BJ)": [-13.7, -13.9, -14.0, -14.0], "r²SCAN-D4": [-14.1, -14.2, -14.2, -14.2], "CCSD(T)": [-14.9, -14.8, -14.8, -14.7], "range": [1.9, 1.4, 1.2, 1.0]}, "ωB97M-V_log10_chance_per_collision": [-6.1, -5.9, -5.7, -5.6], "ωB97M-V_limited_at_300_°C_by": "a saddle", "ωB97M-V_tunnelling_factor_at_the_highest_saddle": [1.0, 1.0, 1.0, 1.0]}, "doubts": ["A single product has to lose its energy in collisions, so at a reactor's low pressure the rate can be far lower, or the product may fall apart in another way.", "Some of these results are doubtful; see the notes after them."], "notes_on_the_results": {"doubts": ["In ωB97X-D3(BJ) WO2(SiClF2)Cl has a singlet form at least 19 kJ/mol lower, in which a new Si–O bond has formed, so it may not last.", "DFT didn't confirm the potential's lowest saddle for a stage of the singlet path, so the one given is from its next, which was up to 39 kJ/mol higher."]}, "run_times": ["search over shapes, conformers and spins, with the learned potential OrbMol-v2, 3 runs (3 to 8 atoms): 10 to 31 s each on 4 vCPUs (AMD EPYC, Intel Xeon).", "ωB97X-D3(BJ) relaxations and vibrations, and single points in four functionals, in PySCF, 2 runs (5 to 8 atoms): 180 to 1,482 s each on 8 vCPUs (AMD EPYC).", "ωB97X-D3(BJ) relaxations and vibrations, and single points in four functionals, in PySCF (3 atoms): 40 s on 4 vCPUs (AMD EPYC).", "search for a reaction's path, with the learned potential OrbMol-v2, 2 runs (8 atoms): 188 to 260 s each on 16 vCPUs (AMD EPYC).", "ωB97X-D3(BJ) saddle search and vibrations, and single points in four functionals, in PySCF, 2 runs (8 atoms): 1,969 to 7,298 s each on 8 vCPUs (AMD EPYC).", "ωB97X-D3(BJ) relaxation of a complex, its vibrations, and single points in four functionals, in PySCF (8 atoms): 518 s on 8 vCPUs (AMD EPYC).", "CCSD(T) in a triple-zeta basis, and MP2 in that and a quadruple-zeta one, in PySCF, 2 runs (8 atoms): 1,388 to 1,438 s each on 16 vCPUs (Intel Xeon).", "CCSD(T) in a triple-zeta basis, and MP2 in that and a quadruple-zeta one, in PySCF (5 atoms): 248 s on 8 vCPUs (AMD EPYC).", "CCSD(T) in a triple-zeta basis, and MP2 in that and a quadruple-zeta one, in PySCF (3 atoms): 43 s on 4 vCPUs (AMD EPYC)."]}